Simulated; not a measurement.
{"material": "F-43m ZnSe(100) on P2₁/c ZnAs₂(100)", "family": "junctions of semiconductors and insulators", "design": {"substrate": "ZnAs2", "film": "ZnSe", "fit": 1}, "method": "One abrupt interface between two stoichiometric slabs in vacuum, at 0 K, with the film strained to the substrate. Indices are on the axes of each space group's standard setting. Each crystal was relaxed beforehand in r²SCAN+rVV10 in VASP. The learned potential PET-MAD ranked its faces and endings, and with D3 chose the arrangement, and but for magnetic metals and some other magnets set the film's thinning and inner displacements and each slab's far face, which DFT holds as they are. r²SCAN+rVV10 in our DFT code (PAW, 480 eV, dipole correction) relaxed up to 6 Å on each side of the interface, and the same atoms of each slab alone, for up to three pairs of endings. The values are those of the pair with the highest work of separation less the cost of its two cuts, which is the potential's less what the bare slabs gain in DFT. Band edges are those of the unstrained bulk crystals in HSE06, plus any spin–orbit shift from r²SCAN in VASP, lined up by the atoms' potentials in each slab's middle, and followed to the interface along any field there.", "check_against_measurements": {"summary": "The valence offsets were compared with published measurements on 103 pairs, whatever face was measured, and the conduction offsets on 40, many of them derived from measured gaps. They were 0.91 and 0.93 eV off (root mean square). Half of the valence offsets were within 0.38 eV, but 19 missed by over 1 eV, and the worst by 3.9 eV. Sorted afterwards, those with a face that is said to be made neutral by a partly filled plane, or with a warning of a field, did no better than predicting no change, and those with a gap of over 6 eV were about 1.2 eV off. The work and the dipole are unchecked. About a fifth of the library was added after this comparison: most of its magnets, ordered alloys and semimetals, every crystal of over 24 atoms, and those with Pr, Nd or a noble gas.", "properties": {"valence offset": {"bar": "missed, with a mean error in a change of 0.92 eV, against a bar of 0.35 and 1.76 for predicting no change", "least_change_taken_as_resolved": "0.95 eV"}, "conduction offset": {"bar": "missed, with a mean error in a change of 0.70 eV, against a bar of 0.35 and 1.42 for predicting no change", "least_change_taken_as_resolved": "0.95 eV"}}}, "known_limit": "Our DFT code often warns that a k-mesh, which is shifted off Γ, lacks the crystal's symmetry. For 107 bulk crystals with that warning, the HSE06 gaps were within 0.1 eV of VASP's. Its effect on the slabs is untested.", "warnings": ["Nothing tests how far the two crystals would react in time, or whether this interface could be grown. Other faces, endings or oxygen contents can give very different values."], "caution": "Some of these results are doubtful; see the notes after them.", "substrate": {"formula": "ZnAs2", "space_group": "P2_1/c", "lattice_lengths_A": [9.262, 7.651, 7.978], "face": "(100)", "cells_in_the_ending": 1, "outer_planes_before_relaxing": "Zn₂As₂, As₄ at 1.3 Å, Zn₂As₂ at 2.8 Å", "on_the_relaxed_bare_face": "each element's outermost atom lies at a depth of 0.0 Å for As and 0.5 Å for Zn", "hse06_gap_eV": 0.88, "r2scan_rvv10_gap_without_spin_orbit_coupling_eV": 0.49, "spin_orbit_coupling_included": true, "bare_ionisation_energy_eV": 4.61, "bare_electron_affinity_eV": 3.73}, "film": {"formula": "ZnSe", "space_group": "F-43m", "lattice_lengths_A": [5.645, 5.645, 5.645], "face": "(100)", "cells_in_the_ending": 2, "outer_planes_before_relaxing": "Zn, Se₂ at 1.4 Å, Zn₂ at 2.8 Å", "on_the_relaxed_bare_face": "each element's outermost atom lies at a depth of 0.0 Å for Zn and 0.1 Å for Se", "note": "The lattice lengths are the unstrained crystal's, and the bare levels the strained film's.", "hse06_gap_eV": 2.34, "r2scan_rvv10_gap_without_spin_orbit_coupling_eV": 1.87, "spin_orbit_coupling_included": true, "bare_ionisation_energy_eV": 5.79, "bare_electron_affinity_eV": 3.45}, "fit": "4 cells of ZnSe(100) on 1 of ZnAs₂(100), with [01-1] along [010], in 61.0 Å² and 128 atoms; the film is strained by −0.1% and −4.2% in the plane and +2.4% along its normal", "values": {"valence_offset_eV": -0.5, "conduction_offset_eV": 0.96, "work_of_separation_J_per_m2": 0.56, "shortest_distance_across_A": 2.41, "interface_dipole_eV": 0.68, "alignment": "straddling (type I), with the lower conduction edge in ZnAs₂ and the higher valence edge in ZnAs₂"}, "standard_errors": {}, "definitions": {"valence_offset_eV": "The film's valence edge less the substrate's.", "conduction_offset_eV": "The film's conduction edge less the substrate's.", "work_of_separation_J_per_m2": "The energy to part the interface into two relaxed slabs, with the film still strained.", "shortest_distance_across_A": "The shortest distance between an atom of the substrate and one of the film.", "interface_dipole_eV": "How far joining raises the film's levels against the substrate's, from where a common vacuum level puts them."}, "search": ["the learned potential PET-MAD, with D3's dispersion, relaxed 32 placings of 2 pairs of endings, and has a work of separation of 0.55 J/m² for this one", "ZnAs₂ ends, before relaxing and in one cell of its face, in Zn₂As₂, As₄ at 1.3 Å, Zn₂As₂ at 2.8 Å", "ZnSe(100) is made neutral by a partly filled outer plane, and ends, before relaxing and in 2 cells of its face, in Zn, Se₂ at 1.4 Å, Zn₂ at 2.8 Å"], "other_endings": ["in the same DFT with ZnSe ending in Se, Zn₂ at 1.4 Å, Se₂ at 2.8 Å, which ranks 0.41 J/m² behind: valence offset −2.50 eV, conduction offset −1.04 eV, dipole +0.13 eV and work of separation 0.42 J/m², with a bare ionisation energy of 7.24 eV for ZnSe and Se–Zn nearest across (its joined cell's furthest atom, of Se, moved 0.53 Å; less sure, for charge in r²SCAN's own bands)"], "bonding": "shortest distance across 2.41 Å (Zn–As, the film's atom first); contacts within 1.17 times their covalent radii and 0.7 Å of both atoms' shortest: Zn–As 3.3 per nm² at 2.41–2.45 Å, Se–Zn 1.6 per nm² at 2.73 Å", "structure": {"cell_A": [[7.651, 0.0, 0.0], [0.0, 7.978, 0.0], [0.0, 0.0, 60.48]], "symbols": "Zn Zn As As As As As As Zn Zn As As As As Zn Zn As As As As As As Zn Zn Zn Zn As As As As As As Zn Zn As As As As Zn Zn As As As As As As Zn Zn Zn Zn As As As As As As Zn Zn As As As As Zn Zn As As As As As As Zn Zn Zn Se Se Zn Zn Se Se Zn Zn Se Se Zn Zn Se Se Zn Zn Se Se Zn Zn Se Se Zn Zn Se Se Zn Zn Se Se Zn Zn Se Se Zn Zn Se Se Zn Zn Se Se Zn Zn Se Se Zn Zn Se Se Zn Zn Se Se Zn", "substrate_atoms": 72, "positions_from_the_learned_potential_A": [[4.9, 4.98, 8.1], [6.58, 0.99, 8.1], [4.22, 0.97, 7.55], [7.25, 4.96, 7.55], [3.85, 2.94, 8.98], [7.62, 6.94, 8.98], [3.89, 7.01, 9.04], [7.59, 3.02, 9.03], [1.9, 6.97, 10.44], [1.92, 2.98, 10.44], [5.69, 3.0, 10.59], [5.79, 6.99, 10.6], [1.95, 4.98, 11.78], [1.87, 0.99, 11.78], [5.75, 1.01, 11.94], [5.72, 4.99, 11.95], [3.74, 1.01, 13.34], [0.09, 5.0, 13.34], [3.77, 4.97, 13.38], [0.06, 0.98, 13.38], [3.25, 6.99, 14.67], [0.57, 3.0, 14.67], [3.05, 2.98, 14.7], [0.77, 6.97, 14.7], [4.6, 6.98, 16.7], [6.88, 2.99, 16.7], [4.4, 2.98, 16.73], [7.08, 6.96, 16.73], [3.88, 4.99, 18.02], [7.59, 1.01, 18.02], [3.91, 0.97, 18.06], [7.57, 4.96, 18.06], [1.91, 0.99, 19.49], [1.92, 4.98, 19.49], [5.7, 4.98, 19.61], [5.77, 0.99, 19.61], [1.95, 6.98, 20.83], [1.88, 2.99, 20.83], [5.74, 2.99, 20.96], [5.73, 6.98, 20.96], [3.74, 3.01, 22.38], [0.09, 7.0, 22.38], [3.77, 6.97, 22.42], [0.06, 2.98, 22.42], [3.25, 1.01, 23.71], [0.57, 5.0, 23.71], [3.05, 4.98, 23.74], [0.77, 0.99, 23.74], [4.6, 1.0, 25.75], [6.88, 4.99, 25.75], [4.4, 4.97, 25.78], [7.08, 0.98, 25.78], [3.88, 6.99, 27.07], [7.59, 3.0, 27.07], [3.91, 2.97, 27.11], [7.57, 6.96, 27.11], [1.91, 2.97, 28.52], [1.92, 6.96, 28.48], [5.71, 7.0, 28.65], [5.76, 3.0, 28.68], [2.03, 0.95, 29.85], [1.83, 5.0, 29.84], [5.72, 5.02, 29.98], [5.69, 1.0, 30.01], [3.73, 5.11, 31.38], [0.09, 1.02, 31.32], [3.8, 0.86, 31.55], [7.64, 5.0, 31.45], [3.5, 3.04, 32.62], [0.43, 7.05, 32.7], [2.83, 6.84, 33.01], [1.07, 3.0, 32.34], [0.62, 5.23, 52.93], [2.83, 5.22, 52.77], [2.23, 1.24, 52.77], [6.36, 3.23, 51.31], [2.54, 3.23, 51.3], [0.63, 3.24, 49.81], [4.45, 3.21, 49.81], [0.63, 5.22, 48.4], [0.63, 1.24, 48.4], [2.54, 5.22, 46.92], [2.54, 1.24, 46.92], [6.37, 3.23, 45.51], [2.54, 3.23, 45.51], [0.63, 3.23, 44.03], [4.46, 3.23, 44.03], [4.46, 1.24, 42.62], [4.46, 5.22, 42.62], [2.54, 5.22, 41.14], [2.54, 1.24, 41.14], [6.37, 3.23, 39.72], [2.54, 3.23, 39.73], [0.65, 3.25, 38.23], [4.44, 3.22, 38.24], [4.5, 1.19, 36.85], [4.55, 5.26, 36.88], [2.61, 5.48, 35.35], [2.52, 0.97, 35.42], [2.8, 3.2, 34.91], [4.45, 1.24, 52.93], [6.66, 1.24, 52.77], [6.06, 5.23, 52.77], [2.54, 7.22, 51.31], [6.36, 7.22, 51.3], [4.45, 7.23, 49.81], [0.63, 7.2, 49.81], [4.46, 1.24, 48.4], [4.46, 5.22, 48.4], [6.37, 1.24, 46.92], [6.37, 5.22, 46.92], [2.54, 7.22, 45.51], [6.37, 7.22, 45.51], [4.46, 7.22, 44.03], [0.63, 7.22, 44.03], [0.63, 5.22, 42.62], [0.63, 1.24, 42.62], [6.37, 1.24, 41.14], [6.37, 5.22, 41.14], [2.53, 7.22, 39.73], [6.39, 7.22, 39.76], [4.48, 7.21, 38.3], [0.61, 7.22, 38.26], [0.56, 5.26, 36.81], [0.55, 1.24, 36.83], [6.33, 1.42, 35.28], [6.35, 4.98, 35.3], [6.6, 7.19, 34.64]], "relaxed_positions_A": [[4.9, 4.98, 8.1], [6.58, 0.99, 8.1], [4.22, 0.97, 7.55], [7.25, 4.96, 7.55], [3.85, 2.94, 8.98], [7.62, 6.94, 8.98], [3.89, 7.01, 9.04], [7.59, 3.02, 9.03], [1.9, 6.97, 10.44], [1.92, 2.98, 10.44], [5.69, 3.0, 10.59], [5.79, 6.99, 10.6], [1.95, 4.98, 11.78], [1.87, 0.99, 11.78], [5.75, 1.01, 11.94], [5.72, 4.99, 11.95], [3.74, 1.01, 13.34], [0.09, 5.0, 13.34], [3.77, 4.97, 13.38], [0.06, 0.98, 13.38], [3.25, 6.99, 14.67], [0.57, 3.0, 14.67], [3.05, 2.98, 14.7], [0.77, 6.97, 14.7], [4.6, 6.98, 16.7], [6.88, 2.99, 16.7], [4.4, 2.98, 16.73], [7.08, 6.96, 16.73], [3.88, 4.99, 18.02], [7.59, 1.01, 18.02], [3.91, 0.97, 18.06], [7.57, 4.96, 18.06], [1.91, 0.99, 19.49], [1.92, 4.98, 19.49], [5.7, 4.98, 19.61], [5.77, 0.99, 19.61], [1.95, 6.98, 20.83], [1.88, 2.99, 20.83], [5.74, 2.99, 20.96], [5.73, 6.98, 20.96], [3.74, 3.01, 22.38], [0.09, 7.0, 22.38], [3.77, 6.97, 22.42], [0.06, 2.98, 22.42], [3.25, 1.01, 23.71], [0.57, 5.0, 23.71], [3.05, 4.98, 23.74], [0.77, 0.99, 23.74], [4.6, 1.0, 25.75], [6.88, 4.99, 25.75], [4.4, 4.97, 25.78], [7.08, 0.98, 25.78], [3.88, 6.99, 27.07], [7.59, 3.0, 27.07], [3.91, 2.97, 27.11], [7.57, 6.96, 27.11], [1.92, 2.98, 28.56], [1.91, 6.97, 28.51], [5.71, 6.99, 28.64], [5.76, 3.0, 28.66], [2.02, 0.96, 29.89], [1.85, 5.01, 29.89], [5.72, 5.01, 29.97], [5.7, 1.0, 30.0], [3.75, 5.1, 31.42], [0.09, 1.02, 31.35], [3.81, 0.87, 31.55], [7.66, 5.01, 31.47], [3.51, 3.03, 32.66], [0.45, 7.05, 32.73], [2.86, 6.88, 33.05], [1.03, 3.0, 32.45], [0.61, 5.22, 52.96], [2.82, 5.22, 52.8], [2.22, 1.23, 52.79], [6.35, 3.22, 51.33], [2.53, 3.22, 51.33], [0.61, 3.24, 49.83], [4.44, 3.21, 49.84], [0.62, 5.22, 48.43], [0.62, 1.23, 48.43], [2.53, 5.22, 46.95], [2.53, 1.23, 46.95], [6.36, 3.22, 45.54], [2.53, 3.22, 45.54], [0.62, 3.22, 44.06], [4.44, 3.22, 44.06], [4.44, 1.23, 42.65], [4.44, 5.22, 42.65], [2.53, 5.22, 41.17], [2.53, 1.23, 41.17], [6.36, 3.22, 39.74], [2.53, 3.22, 39.76], [0.63, 3.24, 38.24], [4.43, 3.21, 38.26], [4.49, 1.18, 36.86], [4.53, 5.25, 36.9], [2.57, 5.48, 35.37], [2.5, 0.95, 35.43], [2.79, 3.2, 34.95], [4.43, 1.23, 52.96], [6.65, 1.23, 52.8], [6.05, 5.22, 52.79], [2.53, 7.21, 51.33], [6.35, 7.21, 51.33], [4.44, 7.23, 49.83], [0.61, 7.2, 49.84], [4.44, 1.23, 48.43], [4.44, 5.22, 48.43], [6.36, 1.23, 46.95], [6.36, 5.22, 46.95], [2.53, 7.21, 45.54], [6.36, 7.21, 45.54], [4.44, 7.21, 44.06], [0.62, 7.21, 44.06], [0.62, 5.22, 42.65], [0.62, 1.23, 42.65], [6.36, 1.23, 41.17], [6.36, 5.22, 41.17], [2.52, 7.21, 39.75], [6.37, 7.21, 39.79], [4.47, 7.21, 38.31], [0.6, 7.21, 38.28], [0.54, 5.24, 36.83], [0.52, 1.22, 36.85], [6.32, 1.42, 35.29], [6.33, 4.97, 35.31], [6.6, 7.18, 34.66]], "largest_force_eV_per_A": 0.014}, "notes_on_the_results": {"warnings": ["ZnSe's bare levels, and so the dipole, are those of its partly filled plane, and may be far from a real surface's. So may the line-up, where the crystals hardly bond.", "Alone, the slab of ZnSe has rearranged, moving an atom of Zn by 1.2 Å, much as in the joined cell. Its bare levels are that slab's, and the work is measured against it."]}, "run_times": ["structure search with the learned potential PET-MAD and D3 (128 atoms): 229 s on 16 vCPUs (AMD EPYC).", "r²SCAN+rVV10 potentials and edges of a bulk crystal in our DFT code, 2 runs (2 to 24 atoms): 5 to 14 s each on 16 vCPUs (AMD EPYC, Intel Xeon).", "HSE06 band edges of a bulk crystal in our DFT code (24 atoms): 10 s on 60 vCPUs (AMD EPYC).", "HSE06 band edges of a bulk crystal in our DFT code (2 atoms): 6 s on 16 vCPUs (AMD EPYC).", "r²SCAN+rVV10 relaxation of a slab in our DFT code, 5 runs (56 to 128 atoms): 37 to 336 s each on 16 vCPUs (AMD EPYC, Intel Xeon).", "r²SCAN+rVV10 single point of a slab in our DFT code, 5 runs (56 to 128 atoms): 55 to 494 s each on 16 vCPUs (AMD EPYC, Intel Xeon)."]}